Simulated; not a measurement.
{"film": "amorphous In–Ga–Zn oxide (In:Ga:Zn = 3:1:2)", "defect": "one added O", "method": "Plane-wave PAW DFT in our DFT code, at the one k-point (¼, ¼, ¼) and at the film's own fixed lattice. r²SCAN found the structures, with the middle of a smooth cutoff at 330 eV in the searches and then at 540 eV. HSE06, DD-PBE0 and HISS are single points at those structures, at 510 eV. DD-PBE0 has 1/ε∞ = 0.26 of exact exchange, by the film's calculated ε∞, and HISS is a double range-separated hybrid. An even number of electrons was relaxed without spin, and then tested for a lower magnetic state in r²SCAN, but in the hybrids only at a peroxide's saddles with a narrow gap. \"HSE06, relaxed\" is no single point, but has each structure converged again in HSE06. At each charge DFT relaxed starting structures about the site. Where a first round of those gave a form of the wanted sort, with an even number of electrons, a learned potential proposed more. The lowest form of that sort was taken, which needn't be the lowest in the cell. Where hops were searched, it then settled, step by step, into any lower minimum that it reaches with its charge kept, either over less than 0.2 eV or, if that minimum is no hop away, by a way no higher than its lowest hop. The film wasn't annealed about it. At −2 the added O is an oxide ion like the rest, and is taken to be the one that is left over when all O are matched to the perfect film's sites by the least movement. At 0 two O are bonded, as a peroxide. The first starts lay within about 3.5 Å of the chosen O, and were followed wherever they relaxed to. The charge −1, which has one hole within 4.2 Å of the added O, was searched from their forms. A single hole counts as trapped if two atoms have at least 0.45 of its spin in r²SCAN, by Hirshfeld's moments. r²SCAN tends to spread a hole, and to distort the film too little about it. It may find none where a hybrid would, and the hybrids' single points may bind one too weakly. That, or a missed form, would make the correlation energy U too low. So a hole was also relaxed in HSE06 directly, with the metals pushed back from one O near the defect, and the spin set there. It began from r²SCAN's lowest minimum, or from the form with no hole, and r²SCAN's starts may include its result. In \"HSE06, relaxed\", levels and comparisons between sites take the lower of the two forms, unless that hole went over 4.2 Å away. Where it's over 0.1 eV the lower, those comparisons leave out the other methods' values that involve this charge, as a film's means always do. They leave out those values in every method where HSE06's hole didn't stay at the defect, and r²SCAN's lies over 0.2 eV above one that spread or went elsewhere. A hop moves the defect by over 1.5 Å, or changes which anions are bonded to each other. It keeps its charge all the way, and in r²SCAN has a barrier back of at least 0.15 eV. Ways on which the charge leaves for a band weren't aimed at, and don't count. An oxide ion often moves by pushing on the next, so any O within 3 Å of it may make that move. But where the spare's own place moves no more than 1.5 Å, it's called a rearrangement, and isn't ranked among the ion's hops. A peroxide's paths were searched without spin, so a lower one on which its two holes part would be missed. A hop's barrier is r²SCAN's highest saddle over the start, with no zero-point energy or correction for images. Where it has several, those within 0.1 eV of that one were tested too, and some lower ones, as where its prefactor is large. So was every saddle at which a peroxide's bond is over 1.6 Å long, or shared with a third O, as the hybrids raise those. Its rate adds the waiting time over any of them that lengthens the wait by a quarter or more in some method. An untested one may still be the slowest. A rate is along that one way, and counts no time in any minimum but the start. A hop's end may fall further. A single hop may be undone, so these aren't the activation energies of diffusion. Rates are from harmonic transition-state theory with quantum modes and no thermal expansion, times Skodje and Truhlar's tunnelling factor for a parabolic barrier. A prefactor is one saddle's rate divided by exp(−barrier/kT), so it includes the zero-point energy, which the barrier leaves out. Every method's rate has r²SCAN's prefactor, in which any other mode within 15 cm⁻¹ of zero counts as 15. A hop is a site's lowest of its sort in r²SCAN, even where the defect would sooner ionise. A site has no value where none of that sort was converged, and may have none where its search suggests a lower one, so those that have one needn't be typical. Nor has it one in a method in which the hop is shallow, with a filled level at its start or a counted saddle over the conduction edge or within 0.3 eV of it. Of a site's hops that end with the same sort of bonds among anions, only the lowest counts, and none does where a lower way was left unjoined. Two sites that lead to one form and hop count once. Each quantity is over the sites that have it in all the methods shown, if there are at least four, and a method that lacks over a fifth of its sites isn't shown. Any groups are by the metals about the defect's anion at the start.", "film's_making": "The film is modelled by 7 cubic, periodic and stoichiometric cells of 168 atoms, with no surface and no hydrogen of their own. A learned potential cooled each from a melt, at 10 K/ps from 1,900 to 700 K, at no pressure. 1 more of this film's cells was dropped for beginning to crystallise. r²SCAN relaxed the cells to zero pressure, though a cube keeps a shear stress of about 1 GPa, and aged them: it put a vacancy (neutral, and +2) or a proton at each O, or a hydride beside each metal atom, relaxed, undid that and relaxed again, and kept any form that was over 0.04 eV lower with no O–O or metal–metal bond. A wider search can still find lower ones. A sputtered or ALD film isn't made so, and its structure may differ.", "known_errors": {"hops": "At 14 sites of seven such defects in two compositions, r²SCAN's search was repeated with about twice the starts and paths. Two, of F and Cl in an O's place, found lower starts and hadn't ended. Of the others' 14 lowest barriers, eight stayed within 0.05 eV, and six fell, by 3 to 23%, so a lower hop is often missed. Converged again in cells four times as large, in r²SCAN at the lower cutoff, 13 barriers moved by 0.06 eV (root mean square; 4% of their mean), and one of them by about 20%. Another, which moves 26 atoms, didn't converge there. At the same structures, 94 r²SCAN barriers, none of them O₂'s, differed in VASP by 0.05 eV (root mean square; 4% of their mean), and the oxide ion's by 9%. Against the RPA at the same structures, 131 barriers of F, Cl, N₂ and the oxide ion differed by 8% in r²SCAN, 4% in HSE06, 5% in DD-PBE0 and 14% in HISS (root mean squares, over their mean of 1.3 eV). But 31 of a peroxide were on average 5% under the RPA's in r²SCAN, and 28% over it in HSE06, 33% in DD-PBE0 and 55% in HISS. These defects' prefactors weren't tested, and nor was the harmonic approximation."}, "lab_check": {"hops": "We know of no measured barrier or rate that is surely this defect's, so these values are unchecked."}, "density_g/cm³": 6.19, "sites": "14 in 7 cells, each an O that was chosen at random, apart from its cell's others", "of_which_are_in_a_lower_form_of_their_cell,_to_which_the_defect_led,_and_needn't_be_typical": 1, "sites_at_which_a_hop_was_found,_by_charge": {"−2": 14, "0": 14}, "log10 of the rate per second of the lowest hop found at charge −2 (the spare oxide ion moves on), at 100 °C": {"sites": 10, "mean": {"r²SCAN": 4.2, "HSE06": 4.0, "DD-PBE0": 4.0, "HSE06, relaxed": 4.0}, "standard_deviation": {"r²SCAN": 4.8, "HSE06": 5.0, "DD-PBE0": 5.1, "HSE06, relaxed": 4.9}, "note": "At 1 of the 14 sites the hop is too fast for the theory in some method, and the mean takes its formula's rate all the same, up to kT/h."}, "log10 of the rate per second of the lowest hop found at charge −2 (the spare oxide ion moves on), at 250 °C": {"sites": 10, "mean": {"r²SCAN": 6.6, "HSE06": 6.5, "DD-PBE0": 6.5, "HSE06, relaxed": 6.5}, "standard_deviation": {"r²SCAN": 3.4, "HSE06": 3.6, "DD-PBE0": 3.6, "HSE06, relaxed": 3.5}, "note": "At 1 of the 14 sites the hop is too fast for the theory in some method, and the mean takes its formula's rate all the same, up to kT/h."}, "log10 of the rate per second of the lowest hop found at charge −2 (the spare oxide ion moves on), at 400 °C": {"sites": 10, "mean": {"r²SCAN": 8.0, "HSE06": 7.9, "DD-PBE0": 7.9, "HSE06, relaxed": 7.9}, "standard_deviation": {"r²SCAN": 2.6, "HSE06": 2.7, "DD-PBE0": 2.8, "HSE06, relaxed": 2.7}, "note": "At 1 of the 14 sites the hop is too fast for the theory in some method, and the mean takes its formula's rate all the same, up to kT/h."}, "the barrier of the lowest hop found at charge 0 (the O–O bond passes to another pair of O), in eV": {"sites": 13, "mean": {"r²SCAN": 1.0, "HSE06": 1.4, "DD-PBE0": 1.43, "HSE06, relaxed": 1.39}, "standard_deviation": {"r²SCAN": 0.21, "HSE06": 0.24, "DD-PBE0": 0.24, "HSE06, relaxed": 0.23}, "least": {"r²SCAN": 0.72, "HSE06": 1.1, "DD-PBE0": 1.13, "HSE06, relaxed": 1.11}, "most": {"r²SCAN": 1.45, "HSE06": 1.89, "DD-PBE0": 1.92, "HSE06, relaxed": 1.89}, "note": "At 13 of them, in some method and with electrons at the conduction edge, the defect may sooner change its charge."}, "log10 of the rate per second of the lowest hop found at charge 0 (the O–O bond passes to another pair of O), at 100 °C": {"sites": 13, "mean": {"r²SCAN": -0.1, "HSE06": -5.5, "DD-PBE0": -5.9, "HSE06, relaxed": -5.4}, "standard_deviation": {"r²SCAN": 2.6, "HSE06": 2.8, "DD-PBE0": 2.8, "HSE06, relaxed": 2.8}}, "log10 of the rate per second of the lowest hop found at charge 0 (the O–O bond passes to another pair of O), at 250 °C": {"sites": 13, "mean": {"r²SCAN": 3.7, "HSE06": -0.2, "DD-PBE0": -0.5, "HSE06, relaxed": -0.1}, "standard_deviation": {"r²SCAN": 1.8, "HSE06": 2.0, "DD-PBE0": 2.0, "HSE06, relaxed": 2.0}}, "log10 of the rate per second of the lowest hop found at charge 0 (the O–O bond passes to another pair of O), at 400 °C": {"sites": 13, "mean": {"r²SCAN": 5.8, "HSE06": 2.8, "DD-PBE0": 2.6, "HSE06, relaxed": 2.8}, "standard_deviation": {"r²SCAN": 1.4, "HSE06": 1.5, "DD-PBE0": 1.5, "HSE06, relaxed": 1.5}}}